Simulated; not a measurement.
{"series": "Adsorption of the hydrides of C, N, O and F on Ru(0001), with a quarter layer of O in hcp hollows (2×2), beyond DFT", "what_changes": "the element", "about": "These values are gathered from the members' own records, and the series may have further members that aren't given here. A pair of members is compared in the methods that have both. The methods disagree on it if two put it in opposite orders, each by more than any stated margin, and it's otherwise too close to tell if one is within that margin. Signs are counted likewise. A percentage is null where the mean size is within the margin. Agreement between methods doesn't show that they're right.", "quantities": [{"quantity": "adsorption energy, in eV", "methods_and_checks": ["Plane-wave PAW DFT, with one adsorbate in a periodic slab's cell. A learned potential proposed the poses, r²SCAN+rVV10 relaxed the best, and the other functionals took its lowest structure, which they relaxed again on metals and left as it was elsewhere, so another form may be lower in them. Each value is for the lowest structure found in which the adsorbate stays whole, counted from the clean slab and the free adsorbate, and is negative for binding. A member that reacted in every start, or in effect in its lowest structure, is missing. Reactions weren't searched for and no barrier was calculated, so a member with no remark on a lower product may be only metastable too. Members can also differ in their cell, as each one's coverage shows, and unlike surfaces in their slab's thickness and in how fully they're ended. The methods beyond DFT are single points on r²SCAN+rVV10's structures. The RPA takes the whole slab and PBEsol's orbitals, and rSE adds renormalised single excitations. A CCSD(T)-corrected value is RPA+rSE's on the slab, or failing that r²SCAN+rVV10's, plus CCSD(T)'s difference from it on a capped cluster."], "members": [{"member": "NH3", "note": "1.0 per nm²; N bonded to the surface's Ru at 2.18 Å; in r²SCAN+rVV10 its class is unchecked against measurements; in RPA its class is unchecked against measurements", "RPA": -1.46, "r²SCAN+rVV10": -1.65, "rev-vdW-DF2": -1.51, "vdW-DF2": -1.2, "RPBE": -0.92}, {"member": "H2O", "note": "1.0 per nm²; O bonded to the surface's Ru at 2.24 Å; in r²SCAN+rVV10 its class is unchecked against measurements; in RPA its class is unchecked against measurements", "RPA": -0.77, "r²SCAN+rVV10": -1.01, "rev-vdW-DF2": -0.85, "vdW-DF2": -0.66, "RPBE": -0.38}, {"member": "HF", "note": "1.0 per nm²; F bonded to the surface's Ru at 2.40 Å, hydrogen-bonded; in r²SCAN+rVV10 its class is unchecked against measurements; in RPA its class is unchecked against measurements", "RPA": -0.28, "r²SCAN+rVV10": -0.55, "rev-vdW-DF2": -0.39, "vdW-DF2": -0.34, "RPBE": -0.16}], "agreement": {"margin": 0.05, "all methods": {"on_each_member's_sign": {"agree": 3, "disagree": 0}, "on_each_pair's_order": {"agree": 3, "disagree": 0}}, "r²SCAN+rVV10 against RPA": {"on_each_member's_sign": {"agree": 3, "disagree": 0}, "on_each_pair's_order": {"agree": 3, "disagree": 0}, "mean_difference": -0.233, "mean_absolute_difference_as_percent_of_the_mean_size": 27.9, "mean_absolute_difference_in_changes_between_members_as_percent_of_their_mean_size": 6.8}, "rev-vdW-DF2 against RPA": {"on_each_member's_sign": {"agree": 3, "disagree": 0}, "on_each_pair's_order": {"agree": 3, "disagree": 0}, "mean_difference": -0.08, "mean_absolute_difference_as_percent_of_the_mean_size": 9.6, "mean_absolute_difference_in_changes_between_members_as_percent_of_their_mean_size": 5.1}, "vdW-DF2 against RPA": {"on_each_member's_sign": {"agree": 3, "disagree": 0}, "on_each_pair's_order": {"agree": 3, "disagree": 0}, "mean_difference": 0.103, "mean_absolute_difference_as_percent_of_the_mean_size": 17.1, "mean_absolute_difference_in_changes_between_members_as_percent_of_their_mean_size": 27.1}, "RPBE against RPA": {"on_each_member's_sign": {"agree": 3, "disagree": 0}, "on_each_pair's_order": {"agree": 3, "disagree": 0}, "mean_difference": 0.35, "mean_absolute_difference_as_percent_of_the_mean_size": 41.8, "mean_absolute_difference_in_changes_between_members_as_percent_of_their_mean_size": 35.6}}}]}